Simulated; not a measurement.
{"material": "Pnma SrY₂O₄(001) on F-43m BeS(110)", "family": "junctions of semiconductors and insulators", "design": {"substrate": "BeS", "film": "SrY2O4", "fit": 1}, "method": "One abrupt interface between two stoichiometric slabs in vacuum, at 0 K, with the film strained to the substrate. Indices are on the axes of each space group's standard setting. Each crystal was relaxed beforehand in r²SCAN+rVV10 in VASP. The learned potential PET-MAD ranked its faces and endings, and with D3 chose the arrangement, and but for magnetic metals and some other magnets set the film's thinning and inner displacements and each slab's far face, which DFT holds as they are. r²SCAN+rVV10 in our DFT code (PAW, 480 eV, dipole correction) relaxed up to 6 Å on each side of the interface, and the same atoms of each slab alone, for up to three pairs of endings. The values are those of the pair with the highest work of separation less the cost of its two cuts, which is the potential's less what the bare slabs gain in DFT. Band edges are those of the unstrained bulk crystals in HSE06, plus any spin–orbit shift from r²SCAN in VASP, lined up by the atoms' potentials in each slab's middle, and followed to the interface along any field there.", "check_against_measurements": {"summary": "The valence offsets were compared with published measurements on 103 pairs, whatever face was measured, and the conduction offsets on 40, many of them derived from measured gaps. They were 0.91 and 0.93 eV off (root mean square). Half of the valence offsets were within 0.38 eV, but 19 missed by over 1 eV, and the worst by 3.9 eV. Sorted afterwards, those with a face that is said to be made neutral by a partly filled plane, or with a warning of a field, did no better than predicting no change, and those with a gap of over 6 eV were about 1.2 eV off. The work and the dipole are unchecked. About a fifth of the library was added after this comparison: most of its magnets, ordered alloys and semimetals, every crystal of over 24 atoms, and those with Pr, Nd or a noble gas.", "properties": {"valence offset": {"bar": "missed, with a mean error in a change of 0.92 eV, against a bar of 0.35 and 1.76 for predicting no change", "least_change_taken_as_resolved": "0.95 eV"}, "conduction offset": {"bar": "missed, with a mean error in a change of 0.70 eV, against a bar of 0.35 and 1.42 for predicting no change", "least_change_taken_as_resolved": "0.95 eV"}}}, "known_limit": "Our DFT code often warns that a k-mesh, which is shifted off Γ, lacks the crystal's symmetry. For 107 bulk crystals with that warning, the HSE06 gaps were within 0.1 eV of VASP's. Its effect on the slabs is untested.", "warnings": ["Only those faces of SrY₂O₄ that have small cells were tried, so it may have one of lower energy.", "Nothing tests how far the two crystals would react in time, or whether this interface could be grown. Other faces, endings or oxygen contents can give very different values."], "substrate": {"formula": "BeS", "space_group": "F-43m", "lattice_lengths_A": [4.865, 4.865, 4.865], "face": "(110)", "cells_in_the_ending": 1, "outer_planes_before_relaxing": "BeS, BeS at 1.7 Å", "on_the_relaxed_bare_face": "each element's outermost atom lies at a depth of 0.0 Å for S and 0.5 Å for Be", "hse06_gap_eV": 4.08, "r2scan_rvv10_gap_without_spin_orbit_coupling_eV": 3.53, "spin_orbit_coupling_included": false, "bare_ionisation_energy_eV": 7.18, "bare_electron_affinity_eV": 3.1}, "film": {"formula": "SrY2O4", "space_group": "Pnma", "lattice_lengths_A": [10.03, 3.404, 11.889], "face": "(001)", "cells_in_the_ending": 1, "outer_planes_before_relaxing": "O, O at 0.5 Å, Sr at 0.8 Å, Y₂ at 1.3 Å", "on_the_relaxed_bare_face": "each element's outermost atom lies at a depth of 0.0 Å for O, 0.8 Å for Sr and 0.9 Å for Y", "note": "The lattice lengths are the unstrained crystal's, and the bare levels the strained film's.", "hse06_gap_eV": 5.3, "r2scan_rvv10_gap_without_spin_orbit_coupling_eV": 4.25, "spin_orbit_coupling_included": true, "bare_ionisation_energy_eV": 6.61, "bare_electron_affinity_eV": 1.31}, "fit": "1 cell of SrY₂O₄(001) on 2 of BeS(110), with [010] along [1-10], in 33.5 Å² and 100 atoms; the film is strained by +1.1% and −3.0% in the plane and +0.4% along its normal", "values": {"valence_offset_eV": -0.41, "conduction_offset_eV": 0.81, "work_of_separation_J_per_m2": 1.33, "shortest_distance_across_A": 1.53, "interface_dipole_eV": -0.98, "alignment": "straddling (type I), with the lower conduction edge in BeS and the higher valence edge in BeS"}, "standard_errors": {}, "definitions": {"valence_offset_eV": "The film's valence edge less the substrate's.", "conduction_offset_eV": "The film's conduction edge less the substrate's.", "work_of_separation_J_per_m2": "The energy to part the interface into two relaxed slabs, with the film still strained.", "shortest_distance_across_A": "The shortest distance between an atom of the substrate and one of the film.", "interface_dipole_eV": "How far joining raises the film's levels against the substrate's, from where a common vacuum level puts them."}, "search": ["the learned potential PET-MAD, with D3's dispersion, relaxed 32 placings, and has a work of separation of 1.46 J/m² for this one", "BeS ends, before relaxing and in one cell of its face, in BeS, BeS at 1.7 Å", "SrY₂O₄ ends, before relaxing and in one cell of its face, in O, O at 0.5 Å, Sr at 0.8 Å, Y₂ at 1.3 Å"], "other_endings": [], "bonding": "shortest distance across 1.53 Å (O–Be, the film's atom first); contacts within 1.17 times their covalent radii and 0.7 Å of both atoms' shortest: O–Be 3.0 per nm² at 1.53 Å, Sr–S 6.0 per nm² at 3.09 Å", "structure": {"cell_A": [[3.44, 0.0, 0.0], [0.0, 9.729, 0.0], [0.0, 0.0, 56.0]], "symbols": "Be S Be S Be S Be S Be S Be S Be S Be S Be S Be S Be S Be S Be S Be S Be S Be S Be S Be S Be S Be S Be S Be S O O Sr Y Y O O O O Y Y Sr O O O O Sr Y Y O O O O Y Y Sr O O O O Sr Y Y O O O O Y Y Sr O O O O Sr Y Y O O O O Y Y Sr O O", "substrate_atoms": 44, "positions_from_the_learned_potential_A": [[3.44, 9.39, 7.65], [1.72, 3.59, 7.16], [1.72, 2.43, 8.91], [0.0, 1.22, 8.97], [0.0, 9.73, 10.69], [1.72, 3.64, 10.66], [1.72, 2.43, 12.39], [0.0, 1.22, 12.39], [0.0, 0.0, 14.11], [1.72, 3.65, 14.11], [1.72, 2.43, 15.83], [0.0, 1.22, 15.83], [0.0, 0.0, 17.55], [1.72, 3.65, 17.55], [1.72, 2.43, 19.27], [0.0, 1.22, 19.27], [0.0, 0.03, 21.01], [1.72, 3.62, 21.0], [1.72, 2.38, 22.73], [3.44, 1.2, 22.81], [3.44, 9.64, 24.59], [1.72, 3.72, 24.46], [3.44, 4.53, 7.65], [1.72, 8.45, 7.16], [1.72, 7.3, 8.91], [0.0, 6.08, 8.97], [0.0, 4.86, 10.69], [1.72, 8.51, 10.66], [1.72, 7.3, 12.39], [0.0, 6.08, 12.39], [0.0, 4.86, 14.11], [1.72, 8.51, 14.11], [1.72, 7.3, 15.83], [0.0, 6.08, 15.83], [0.0, 4.86, 17.55], [1.72, 8.51, 17.55], [1.72, 7.3, 19.27], [0.0, 6.08, 19.27], [3.44, 4.83, 20.92], [1.72, 8.55, 20.97], [1.72, 7.33, 22.66], [0.0, 6.12, 22.58], [3.44, 4.6, 23.84], [1.72, 8.35, 24.42], [0.0, 4.8, 48.84], [1.72, 7.87, 48.36], [0.0, 2.64, 48.06], [0.0, 8.91, 47.62], [1.72, 5.74, 47.94], [1.72, 0.88, 47.54], [1.72, 3.7, 46.52], [3.44, 6.44, 46.28], [0.0, 9.35, 45.48], [0.0, 4.47, 45.11], [1.72, 1.16, 45.16], [1.72, 7.57, 44.69], [0.0, 2.38, 44.3], [1.72, 5.11, 43.88], [1.72, 0.25, 43.08], [0.0, 7.26, 42.62], [1.72, 2.76, 42.29], [1.72, 6.01, 41.8], [3.44, 9.34, 41.84], [3.44, 4.48, 41.44], [3.44, 1.6, 40.67], [1.72, 8.75, 40.32], [1.72, 5.87, 39.56], [1.72, 1.02, 39.16], [3.44, 4.35, 39.19], [0.0, 7.59, 38.7], [1.72, 3.09, 38.37], [0.0, 0.38, 37.92], [0.0, 5.24, 37.11], [1.72, 7.96, 36.66], [0.0, 2.73, 36.33], [3.44, 9.21, 35.83], [1.72, 5.88, 35.87], [1.72, 1.01, 35.47], [1.72, 3.89, 34.7], [3.44, 6.47, 34.36], [0.0, 9.35, 33.59], [3.44, 4.47, 33.19], [1.72, 1.14, 33.23], [1.72, 7.63, 32.74], [0.0, 2.4, 32.41], [1.72, 5.11, 31.95], [1.72, 0.16, 31.23], [3.44, 7.22, 30.75], [1.72, 2.76, 30.26], [1.72, 6.03, 29.88], [0.0, 9.3, 30.02], [0.0, 4.56, 29.51], [0.0, 1.41, 28.88], [1.72, 8.7, 28.45], [1.72, 5.94, 27.48], [1.72, 1.01, 27.35], [0.0, 4.34, 27.35], [3.44, 7.69, 26.85], [1.72, 3.11, 27.5], [0.0, 0.44, 26.04]], "relaxed_positions_A": [[3.44, 9.39, 7.65], [1.72, 3.59, 7.16], [1.72, 2.43, 8.91], [0.0, 1.22, 8.97], [0.0, 9.73, 10.69], [1.72, 3.64, 10.66], [1.72, 2.43, 12.39], [0.0, 1.22, 12.39], [0.0, 0.0, 14.11], [1.72, 3.65, 14.11], [1.72, 2.43, 15.83], [0.0, 1.22, 15.83], [0.0, 0.0, 17.55], [1.72, 3.65, 17.55], [1.72, 2.43, 19.27], [0.0, 1.22, 19.27], [-0.0, 0.02, 21.03], [1.72, 3.61, 20.99], [1.72, 2.38, 22.75], [3.44, 1.19, 22.81], [3.44, 9.64, 24.64], [1.72, 3.71, 24.46], [3.44, 4.53, 7.65], [1.72, 8.45, 7.16], [1.72, 7.3, 8.91], [0.0, 6.08, 8.97], [0.0, 4.86, 10.69], [1.72, 8.51, 10.66], [1.72, 7.3, 12.39], [0.0, 6.08, 12.39], [0.0, 4.86, 14.11], [1.72, 8.51, 14.11], [1.72, 7.3, 15.83], [0.0, 6.08, 15.83], [0.0, 4.86, 17.55], [1.72, 8.51, 17.55], [1.72, 7.3, 19.27], [0.0, 6.08, 19.27], [3.44, 4.83, 20.93], [1.72, 8.54, 20.98], [1.72, 7.32, 22.69], [-0.0, 6.11, 22.59], [3.44, 4.59, 23.86], [1.72, 8.35, 24.44], [0.0, 4.82, 48.91], [1.72, 7.89, 48.43], [-0.0, 2.66, 48.12], [0.0, 8.93, 47.68], [1.72, 5.76, 48.01], [1.72, 0.9, 47.61], [1.72, 3.72, 46.59], [3.44, 6.47, 46.35], [-0.0, 9.37, 45.55], [0.0, 4.49, 45.18], [1.72, 1.18, 45.22], [1.72, 7.59, 44.75], [-0.0, 2.4, 44.36], [1.72, 5.13, 43.95], [1.72, 0.27, 43.14], [-0.0, 7.29, 42.69], [1.72, 2.78, 42.36], [1.72, 6.03, 41.87], [3.44, 9.36, 41.9], [3.44, 4.5, 41.5], [3.44, 1.62, 40.74], [1.72, 8.77, 40.39], [1.72, 5.89, 39.62], [1.72, 1.04, 39.22], [3.44, 4.37, 39.26], [-0.0, 7.61, 38.77], [1.72, 3.11, 38.44], [0.0, 0.4, 37.99], [0.0, 5.27, 37.18], [1.72, 7.98, 36.73], [0.0, 2.75, 36.4], [3.44, 9.23, 35.9], [1.72, 5.9, 35.94], [1.72, 1.03, 35.54], [1.72, 3.91, 34.77], [3.44, 6.49, 34.43], [0.0, 9.37, 33.66], [3.44, 4.49, 33.26], [1.72, 1.16, 33.3], [1.72, 7.65, 32.8], [0.0, 2.42, 32.48], [1.72, 5.13, 32.02], [1.72, 0.19, 31.28], [3.44, 7.24, 30.79], [1.72, 2.76, 30.34], [1.72, 6.04, 29.96], [0.0, 9.33, 30.07], [0.0, 4.56, 29.58], [0.0, 1.44, 28.93], [1.72, 8.72, 28.5], [1.72, 5.96, 27.55], [1.72, 1.03, 27.4], [0.0, 4.35, 27.44], [3.44, 7.69, 26.93], [1.72, 3.13, 27.51], [0.0, 0.45, 26.07]], "largest_force_eV_per_A": 0.069}, "run_times": ["structure search with the learned potential PET-MAD and D3 (100 atoms): 233 s on 16 vCPUs (AMD EPYC).", "r²SCAN+rVV10 potentials and edges of a bulk crystal in our DFT code, 2 runs (2 to 28 atoms): 4 to 9 s each on 16 vCPUs (AMD EPYC).", "HSE06 band edges of a bulk crystal in our DFT code (2 atoms): 6 s on 16 vCPUs (AMD EPYC).", "HSE06 band edges of a bulk crystal in our DFT code (28 atoms): 7 s on 60 vCPUs (AMD EPYC).", "r²SCAN+rVV10 relaxation of a slab in our DFT code, 3 runs (44 to 100 atoms): 63 to 307 s each on 16 vCPUs (AMD EPYC, Intel Xeon).", "r²SCAN+rVV10 single point of a slab in our DFT code, 3 runs (44 to 100 atoms): 17 to 82 s each on 16 vCPUs (Intel Xeon)."]}